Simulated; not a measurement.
{"formula": "Ca2SeAt2", "space_group": "R-3m", "property": "band gap", "method": {"name": "HSE06, without phonons or spin–orbit coupling, but for the values that name the coupling", "program": "dft", "known_error": "We have no test against measurement on compounds of Po or At, and in our tests on 56 of Tl, Pb or Bi, HSE06 without spin–orbit coupling missed the measured gap by 0.5 eV on average, and was usually too wide."}, "notes": ["The change that spin–orbit coupling makes to the gap is from HSE06 made self-consistent with it.", "In our tests on 16 gaps under 4 eV, HSE06 with the coupling was 0.2 eV narrower than measured on average, and it can be 1 eV narrower in an ionic crystal.", "Coordinates of k are in the reciprocal axes of the conventional cell.", "The remaining notes are on the crystal's structure and ground state.", "Nearly all the compounds of At from which the hull is built are copies of like elements' compounds, so a missing competing phase is likelier than usual.", "Spin–orbit coupling, left out unless a result names it, is strong in At. In our r²SCAN tests it raised four astatides' formation energies by 0.2 eV per At atom, lowered KAtF₄'s by as much, and narrowed the astatides' gaps by up to 0.9 eV."], "values": {"band_gap_eV": 3.26, "gap_type": "indirect", "valence_top_at": "Γ", "conduction_bottom_at": "zone-boundary point k = (0.5, 0, 0.5)", "least_direct_gap_eV": 3.73, "least_direct_gap_at": "Γ", "band_gap_with_spin_orbit_eV": 2.36, "least_direct_gap_with_spin_orbit_eV": 2.82}, "structure": {"cell": {"a": 4.354, "c": 32.192}, "sites": [["Ca", "6c", 0, 0, 0.3846], ["Se", "3a", 0, 0, 0], ["At", "6c", 0, 0, 0.2211]], "relaxed_in": "r²SCAN+rVV10", "starting_structure": "a guess, made by putting other elements into another crystal's structure, with its cell estimated from like compounds, by learned potentials and a fit to DFT's volumes"}, "ground_state": {"method": "r²SCAN+rVV10", "program": "dft", "energy_above_hull_meV_per_atom": 22, "band_gap_eV": 2.73, "band_gap_with_spin_orbit_eV": 1.9, "magnetic_order": "none"}, "run_times": {"this_property": ["HSE06 single point with band energies, 2 runs (5 atoms): 15 s (25 k-points, bands at 1 k-point) and 23 s (64 k-points, bands at 2 k-points) on 16 vCPUs (Intel Xeon).", "HSE06+SOC single point with band energies (5 atoms, 25 k-points, bands at 1 k-point): 94 s on 16 vCPUs (Intel Xeon).", "Together these used 35 vCPU-minutes."]}}